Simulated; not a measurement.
{"series": "Adsorption of HF on α-Al₂O₃(0001)", "what_changes": "how the surface is ended", "about": "These values are gathered from the members' own records, and the series may have further members that aren't given here. A pair of members is compared in the methods that have both. The methods disagree on it if two put it in opposite orders, each by more than any stated margin, and it's otherwise too close to tell if one is within that margin. Signs are counted likewise. A percentage is null where the mean size is within the margin. Agreement between methods doesn't show that they're right.", "quantities": [{"quantity": "adsorption energy, in eV", "methods_and_checks": ["Plane-wave PAW DFT, with one adsorbate in a periodic slab's cell. A learned potential proposed the poses, r²SCAN+rVV10 relaxed the best, and the other functionals took its lowest structure, which they relaxed again on metals and left as it was elsewhere, so another form may be lower in them. Each value is for the lowest structure found in which the adsorbate stays whole, counted from the clean slab and the free adsorbate, and is negative for binding. A member that reacted in every start, or in effect in its lowest structure, is missing. Reactions weren't searched for and no barrier was calculated, so a member with no remark on a lower product may be only metastable too. Members can also differ in their cell, as each one's coverage shows, and unlike surfaces in their slab's thickness and in how fully they're ended."], "members": [{"member": "chlorinated α-Al₂O₃(0001), with 5.1 terminal Cl and 5.1 bridging OH per nm²", "note": "0.7 per nm²; hydrogen-bonded; its class is unchecked against measurements", "r²SCAN+rVV10": -0.52, "rev-vdW-DF2": -0.44, "RPBE-D3": -0.33, "HSE06-D3": -0.42, "ωB97M-V": -0.45}, {"member": "fluorinated α-Al₂O₃(0001), with 15.3 bridging F per nm²", "note": "0.7 per nm²; hydrogen-bonded; its class is unchecked against measurements", "r²SCAN+rVV10": -0.16, "rev-vdW-DF2": -0.12, "RPBE-D3": -0.14, "HSE06-D3": -0.14, "ωB97M-V": -0.13}, {"member": "fluorinated α-Al₂O₃(0001), with 5.1 terminal F and 5.1 bridging F per nm²", "note": "0.7 per nm²; F bonded to the surface's Al at 1.88 Å, hydrogen-bonded, with 1 Al–F bond of the slab opened; its class is unchecked against measurements", "r²SCAN+rVV10": -0.9, "rev-vdW-DF2": -0.71, "RPBE-D3": -0.5, "HSE06-D3": -0.72, "ωB97M-V": -0.8}, {"member": "hydroxylated α-Al₂O₃(0001), with 15.3 bridging OH per nm²", "note": "0.7 per nm²; hydrogen-bonded; its class is unchecked against measurements", "r²SCAN+rVV10": -0.95, "rev-vdW-DF2": -0.9, "RPBE-D3": -0.84, "HSE06-D3": -0.89, "ωB97M-V": -0.84}, {"member": "hydroxylated α-Al₂O₃(0001), with 5.1 terminal OH and 5.1 bridging OH per nm²", "note": "0.7 per nm²; hydrogen-bonded; the search also met a lower product of a reaction, at -1.48 eV in r²SCAN+rVV10; its class is unchecked against measurements", "r²SCAN+rVV10": -0.92, "rev-vdW-DF2": -0.84, "RPBE-D3": -0.73, "HSE06-D3": -0.83, "ωB97M-V": -0.8}], "agreement": {"margin": 0.05, "all methods": {"on_each_member's_sign": {"agree": 5, "disagree": 0}, "on_each_pair's_order": {"agree": 7, "disagree": 0, "too_close_to_tell": 3}}, "rev-vdW-DF2 against r²SCAN+rVV10": {"on_each_member's_sign": {"agree": 5, "disagree": 0}, "on_each_pair's_order": {"agree": 7, "disagree": 0, "too_close_to_tell": 3}, "mean_difference": 0.088, "mean_absolute_difference_as_percent_of_the_mean_size": 12.8, "mean_absolute_difference_in_changes_between_members_as_percent_of_their_mean_size": 16.7}, "RPBE-D3 against r²SCAN+rVV10": {"on_each_member's_sign": {"agree": 5, "disagree": 0}, "on_each_pair's_order": {"agree": 7, "disagree": 0, "too_close_to_tell": 3}, "mean_difference": 0.182, "mean_absolute_difference_as_percent_of_the_mean_size": 26.4, "mean_absolute_difference_in_changes_between_members_as_percent_of_their_mean_size": 42.4}, "HSE06-D3 against r²SCAN+rVV10": {"on_each_member's_sign": {"agree": 5, "disagree": 0}, "on_each_pair's_order": {"agree": 7, "disagree": 0, "too_close_to_tell": 3}, "mean_difference": 0.09, "mean_absolute_difference_as_percent_of_the_mean_size": 13.0, "mean_absolute_difference_in_changes_between_members_as_percent_of_their_mean_size": 18.2}, "ωB97M-V against r²SCAN+rVV10": {"on_each_member's_sign": {"agree": 5, "disagree": 0}, "on_each_pair's_order": {"agree": 7, "disagree": 0, "too_close_to_tell": 3}, "mean_difference": 0.086, "mean_absolute_difference_as_percent_of_the_mean_size": 12.5, "mean_absolute_difference_in_changes_between_members_as_percent_of_their_mean_size": 11.1}}}]}